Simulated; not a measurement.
{"material": "P4/mmm TiAl(101) on Cmc2₁ Si₂N₂O(100)", "family": "metals on semiconductors and insulators", "design": {"substrate": "Si2N2O", "film": "TiAl", "fit": 1}, "method": "One abrupt interface between two stoichiometric slabs in vacuum, at 0 K, with the film strained to the substrate. Indices are on the axes of each space group's standard setting. Each crystal was relaxed beforehand in r²SCAN+rVV10 in VASP. The learned potential PET-MAD ranked its faces and endings, and with D3 chose the arrangement, and but for magnetic metals and some other magnets set the film's thinning and inner displacements and each slab's far face, which DFT holds as they are. r²SCAN+rVV10 in our DFT code (PAW, 480 eV, dipole correction) relaxed up to 6 Å on each side of the interface, and the same atoms of each slab alone, for up to three pairs of endings. The values are those of the pair with the highest work of separation less the cost of its two cuts, which is the potential's less what the bare slabs gain in DFT. That pair's bare substrate is then looked up in a table, made once beforehand, of the slabs that this library's calculations relaxed for the same cut of that face. The lowest in the same cell and on the same k-mesh is taken, unless one on another mesh, or in a smaller cell that tiles this one, is clearly lower. Any with more paired anions is passed over. The table's slab is run as it stands, in this cell and on this k-mesh, and here it's 0.39 J/m² lower than the search's own. So the work of separation, the substrate's bare levels and the dipole are that slab's. The bare film is the search's own, and may not be its lowest. The field that carries the joined cell's band edges to the interface is still fitted with the search's own slab. Band edges are those of the unstrained bulk crystals in HSE06, plus any spin–orbit shift, lined up by the atoms' potentials in each slab's middle, and followed to the interface along any field there.", "check_against_measurements": {"summary": "The barriers were compared with published measurements on 249 pairs, whatever face was measured and with a pair's two barriers related by its measured gap, and were 0.45 eV off for electrons and 0.53 for holes (root mean square), with the largest misses on wide gaps. Their differences between two substrates under one metal beat predicting none, though for electrons only narrowly without the gaps of over 5 eV, but those between two metals on one substrate didn't: they were 0.44 eV off against 0.38, though 70% of those measured at 0.2 eV or more had the right sign. The works were compared with those of 62 pairs, mostly from liquid drops on ceramics or glass and then raised by 28% (the median by which the solid metals' calculated surface energies exceed their liquids' measured surface tensions), and were 0.76 J/m² too high on average, most of all on nitrides, SiC and diamond, and their differences were worse than predicting none (1.04 against 0.54 J/m²). The dipole is unchecked. Where two metals' barriers were calculated to differ by 0.65 eV or more, the measured difference was typically a third of that, so a ranking of metals is the calculation's, and may not hold in real contacts. The 25 electron barriers that were calculated at 0.6 eV or less, with 1.5 eV or more for holes, were 0.5 eV too low on average. About a fifth of the library was added after this comparison: most of its magnets, ordered alloys and semimetals, every crystal of over 24 atoms, and those with Pr, Nd or a noble gas. Eleven electron barriers with those metals, seven of them Cr's, were then 0.77 eV off, or 0.43 without Cr on BN, which was 2.2 eV too low. Three more were stopped unfinished.", "properties": {"electron barrier": {"bar": "missed, with an error in a change of substrate of 0.63 eV, against a bar of 0.40 and 1.31 for predicting no change", "least_change_taken_as_resolved": "0.65 eV"}, "hole barrier": {"bar": "missed, with an error in a change of substrate of 0.80 eV, against a bar of 0.40 and 1.71 for predicting no change", "least_change_taken_as_resolved": "0.8 eV"}}, "failed": {"a barrier's change between two metals on one substrate": "an error of 0.44 eV, against a bar of 0.40 and 0.38 for predicting no change", "work of separation": "an error in a change of 1.04 J/m², against a bar of 0.45 and 0.54 for predicting no change"}}, "known_limit": "Against measurements of liquid metals on crystals with a gap, this method's works of separation did worse than predicting no change. They are those of ideal, clean faces, and can be many times the measured ones, above all on diamond, SiC and nitrides.", "warnings": ["Nothing tests how far the two crystals would react in time, or whether this interface could be grown. Other faces, endings or oxygen contents can give very different values."], "caution": "Some of these results are doubtful; see the notes after them.", "substrate": {"formula": "Si2N2O", "space_group": "Cmc2_1", "lattice_lengths_A": [8.874, 5.489, 4.849], "face": "(100)", "cells_in_the_ending": 1, "outer_planes_before_relaxing": "O, Si₂ at 1.6 Å, N₂ at 1.9 Å, N₂ at 2.5 Å (the cut goes through a plane of O₂, and leaves it partly filled, with O)", "on_the_relaxed_bare_face": "each element's outermost atom lies at a depth of 0.0 Å for O, 1.2 Å for Si and 1.4 Å for N", "hse06_gap_eV": 6.65, "r2scan_rvv10_gap_without_spin_orbit_coupling_eV": 5.54, "spin_orbit_coupling_included": false, "bare_ionisation_energy_eV": 8.07, "bare_electron_affinity_eV": 1.41}, "film": {"formula": "TiAl", "space_group": "P4/mmm", "lattice_lengths_A": [2.806, 2.806, 4.061], "face": "(101)", "cells_in_the_ending": 1, "outer_planes_before_relaxing": "TiAl, TiAl at 2.3 Å", "on_the_relaxed_bare_face": "each element's outermost atom lies at a depth of 0.0 Å for Al and 0.1 Å for Ti", "note": "The lattice lengths are the unstrained crystal's, and the bare levels the strained film's.", "bare_work_function_eV": 4.41}, "fit": "2 cells of TiAl(101) on 1 of Si₂N₂O(100), with [10-1] along [001], in 26.6 Å² and 70 atoms; the film is strained by −1.8% and −2.2% in the plane and +0.9% along its normal", "values": {"electron_barrier_eV": 3.55, "hole_barrier_eV": 3.1, "work_of_separation_J_per_m2": 3.08, "shortest_distance_across_A": 1.87, "interface_dipole_eV": -0.55}, "standard_errors": {}, "definitions": {"electron_barrier_eV": "The substrate's conduction edge less the Fermi level.", "hole_barrier_eV": "The Fermi level less the substrate's valence edge.", "work_of_separation_J_per_m2": "The energy to part the interface into two relaxed slabs, with the film still strained.", "shortest_distance_across_A": "The shortest distance between an atom of the substrate and one of the film.", "interface_dipole_eV": "How far joining raises the film's levels against the substrate's, from where a common vacuum level puts them."}, "search": ["the learned potential PET-MAD, with D3's dispersion, relaxed 32 placings, and has a work of separation of 3.45 J/m² for this one, against its own bare slabs", "Si₂N₂O ends, before relaxing and in one cell of its face, in O, Si₂ at 1.6 Å, N₂ at 1.9 Å, N₂ at 2.5 Å (the cut goes through a plane of O₂, and leaves it partly filled, with O)", "TiAl ends, before relaxing and in one cell of its face, in TiAl, TiAl at 2.3 Å", "TiAl's (101) is (111) on the fcc-like axes that are often used for it"], "other_endings": [], "bonding": "shortest distance across 1.87 Å (Al–O, the film's atom first); contacts within 1.17 times their covalent radii and 0.7 Å of both atoms' shortest: Al–O 3.8 per nm² at 1.87 Å, Ti–O 7.5 per nm² at 2.14–2.17 Å", "structure": {"cell_A": [[4.849, 0.0, 0.0], [0.0, 5.489, 0.0], [0.0, 0.0, 46.08]], "symbols": "O Si Si N N N N Si Si O O Si Si N N N N Si Si O O Si Si N N N N Si Si O O Si Si N N N N Si Si O O Si Si N N N N Si Si O Ti Al Ti Al Ti Al Ti Al Ti Al Ti Al Ti Al Ti Al Ti Al Ti Al", "substrate_atoms": 50, "positions_from_the_learned_potential_A": [[0.34, 1.61, 6.7], [0.06, 1.88, 8.17], [2.4, 3.49, 8.73], [3.22, 2.06, 8.74], [0.76, 3.45, 8.77], [0.75, 0.74, 9.36], [3.2, 4.84, 9.26], [2.41, 0.85, 9.66], [0.03, 4.72, 9.67], [0.22, 4.32, 11.23], [2.71, 1.15, 11.23], [4.85, 4.66, 12.8], [2.42, 0.83, 12.8], [3.17, 4.81, 13.16], [0.75, 0.68, 13.16], [0.75, 3.43, 13.74], [3.17, 2.06, 13.74], [2.42, 3.57, 14.1], [4.85, 1.91, 14.1], [0.25, 1.57, 15.67], [2.68, 3.92, 15.67], [4.85, 1.91, 17.24], [2.42, 3.57, 17.24], [3.17, 2.06, 17.6], [0.75, 3.43, 17.6], [0.75, 0.68, 18.18], [3.17, 4.81, 18.18], [2.42, 0.83, 18.54], [4.85, 4.66, 18.54], [0.25, 4.32, 20.11], [2.68, 1.17, 20.11], [4.85, 4.66, 21.68], [2.42, 0.83, 21.68], [3.17, 4.81, 22.04], [0.75, 0.68, 22.04], [0.75, 3.43, 22.62], [3.17, 2.06, 22.62], [2.42, 3.57, 22.98], [4.85, 1.91, 22.98], [0.31, 1.59, 24.52], [2.62, 3.85, 24.59], [0.04, 1.73, 26.1], [2.45, 3.41, 26.15], [3.22, 1.88, 26.41], [0.82, 3.16, 26.68], [0.78, 0.38, 26.82], [3.23, 4.62, 27.13], [2.41, 0.64, 27.26], [0.07, 4.47, 27.6], [2.22, 1.18, 28.82], [2.61, 2.68, 39.25], [0.17, 4.05, 39.38], [1.02, 2.68, 36.94], [3.45, 4.05, 36.97], [4.29, 2.68, 34.64], [1.87, 4.05, 34.64], [2.69, 2.68, 32.32], [0.29, 4.04, 32.31], [1.13, 2.72, 29.9], [3.58, 4.06, 30.07], [2.61, 5.42, 39.25], [0.17, 1.3, 39.38], [1.02, 5.42, 36.94], [3.45, 1.31, 36.97], [4.29, 5.43, 34.64], [1.87, 1.31, 34.64], [2.74, 5.43, 32.33], [0.31, 1.32, 32.33], [1.09, 5.43, 30.07], [3.63, 1.35, 30.08]], "relaxed_positions_A": [[0.34, 1.61, 6.7], [0.06, 1.88, 8.17], [2.4, 3.49, 8.73], [3.22, 2.06, 8.74], [0.76, 3.45, 8.77], [0.75, 0.74, 9.36], [3.2, 4.84, 9.26], [2.41, 0.85, 9.66], [0.03, 4.72, 9.67], [0.22, 4.32, 11.23], [2.71, 1.15, 11.23], [4.85, 4.66, 12.8], [2.42, 0.83, 12.8], [3.17, 4.81, 13.16], [0.75, 0.68, 13.16], [0.75, 3.43, 13.74], [3.17, 2.06, 13.74], [2.42, 3.57, 14.1], [4.85, 1.91, 14.1], [0.25, 1.57, 15.67], [2.68, 3.92, 15.67], [4.85, 1.91, 17.24], [2.42, 3.57, 17.24], [3.17, 2.06, 17.6], [0.75, 3.43, 17.6], [0.75, 0.68, 18.18], [3.17, 4.81, 18.18], [2.42, 0.83, 18.54], [4.85, 4.66, 18.54], [0.25, 4.32, 20.11], [2.68, 1.17, 20.11], [4.85, 4.66, 21.68], [2.42, 0.83, 21.68], [3.17, 4.81, 22.04], [0.75, 0.68, 22.04], [0.75, 3.43, 22.62], [3.17, 2.06, 22.62], [2.42, 3.57, 22.98], [4.85, 1.91, 22.98], [0.29, 1.58, 24.52], [2.64, 3.87, 24.57], [0.03, 1.78, 26.1], [2.45, 3.47, 26.14], [3.21, 1.94, 26.44], [0.8, 3.24, 26.61], [0.78, 0.45, 26.86], [3.23, 4.68, 27.11], [2.41, 0.69, 27.29], [0.08, 4.51, 27.6], [2.25, 1.17, 28.88], [2.64, 2.61, 39.34], [0.2, 3.98, 39.48], [1.06, 2.61, 37.04], [3.48, 3.99, 37.07], [4.33, 2.61, 34.74], [1.91, 3.99, 34.74], [2.78, 2.61, 32.41], [0.35, 3.97, 32.41], [1.17, 2.62, 30.07], [3.62, 3.98, 30.12], [2.64, 5.36, 39.34], [0.2, 1.24, 39.48], [1.06, 5.36, 37.04], [3.48, 1.24, 37.07], [4.33, 5.36, 34.74], [1.91, 1.24, 34.74], [2.81, 5.36, 32.4], [0.36, 1.25, 32.42], [1.11, 5.35, 30.15], [3.66, 1.26, 30.11]], "largest_force_eV_per_A": 0.036}, "notes_on_the_results": {"warnings": ["Alone, the slab of Si₂N₂O has states deep in its gap, as a face that isn't fully reconstructed does. Its bare levels, the dipole and the work may therefore be far from a real surface's, and so may the line-up where the crystals hardly bond.", "Alone, the slab of Si₂N₂O has rearranged, moving an atom of O by 1.6 Å. Its bare levels are that slab's, and the work is measured against it.", "The method joins the film to the table's slab again only where under 0.5 J/m² of work is left, so this joined cell is the search's own, and may not be the lowest. A lower one would have a higher work, and could have another line-up and dipole.", "The comparison with measurements had each search's own bare slabs and joined cell, so it doesn't test a work that is found this way."]}, "run_times": ["structure search with the learned potential PET-MAD and D3 (70 atoms): 146 s on 16 vCPUs (Intel Xeon).", "r²SCAN+rVV10 potentials and edges of a bulk crystal in our DFT code (10 atoms): 12 s on 16 vCPUs (AMD EPYC).", "HSE06 band edges of a bulk crystal in our DFT code (10 atoms): 7 s on 16 vCPUs (AMD EPYC).", "r²SCAN+rVV10 relaxation of a slab in our DFT code, 3 runs (20 to 70 atoms): 32 to 132 s each on 16 vCPUs (AMD EPYC, Intel Xeon).", "r²SCAN+rVV10 single point of a slab in our DFT code, 3 runs (20 to 70 atoms): 27 to 98 s each on 16 vCPUs (AMD EPYC, Intel Xeon).", "r²SCAN+rVV10 single point of the table's slab in our DFT code (50 atoms): 45 s on 16 vCPUs (AMD EPYC).", "HSE06 band edges of Si₂N₂O, at listed points and over the zone, in our DFT code (10 atoms): 11 s on 16 vCPUs (AMD EPYC)."]}